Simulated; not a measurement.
{"material": "amorphous Ge₃₉Te₆₁", "family": "chalcogenide glasses", "design": {"Ge": 39, "As": 0, "Sb": 0, "Si": 0, "Ga": 0, "chalcogens": {"Te": 100}}, "nominal_atomic_percent": {"Ge": 39, "Te": 61.0}, "method": "One small cell of this glass, which a learned potential quenched from the melt. r²SCAN-D3 in the DFT code relaxed the atoms without spin, in a cell whose volume the potential had set, and HSE06 was run on the result. A gap lies between a cell's highest filled and lowest empty levels at Γ. The gap without tail states leaves about four orbitals per hundred atoms out of each band. The formation energy is from the elements' crystals, with no correction. The quench is many orders of magnitude faster than any real melt's, and the glass has no hydrogen or pores, so a deposited film may be denser or lighter. This composition may crystallise or unmix when it is really melted. In tests r²SCAN-D3 lowered the potential's resting cells by 20 to 75 meV/atom, so the potential's structures are approximate.", "check_against_measurements": "None of these values has been checked against measurements.", "atoms_in_the_cell": {"Ge": 31, "Te": 49}, "shows_crystalline_order": false, "formation_energy_ev_per_atom": 0.048, "r2scan_gap_ev": 0.26, "r2scan_gap_without_tail_states_ev": 0.894, "hse06_gap_ev": 0.422, "hse06_gap_without_tail_states_ev": 1.189, "relaxation": {"converged": true, "steps": 14, "energy_change_ev": -2.293, "largest_force_left_ev_per_angstrom": 0.052}, "structure_from_the_learned_potential": {"cubic_cell_side_angstrom": 13.757, "positions_angstrom": {"Ge": [[7.322, 1.959, 10.854], [13.072, 13.047, 7.408], [12.164, 8.053, 12.688], [0.532, 1.534, 13.64], [10.322, 10.77, 4.919], [10.798, 12.3, 1.218], [5.001, 3.861, 7.281], [5.051, 12.46, 8.133], [9.248, 6.69, 5.95], [5.315, 3.237, 2.447], [5.244, 1.258, 7.399], [12.178, 9.616, 3.503], [2.313, 11.939, 5.879], [9.91, 4.289, 3.065], [0.177, 3.287, 7.146], [6.01, 6.834, 3.441], [10.84, 4.313, 13.071], [12.691, 6.968, 1.122], [10.298, 9.59, 11.931], [8.624, 8.686, 8.622], [2.79, 1.403, 4.549], [10.93, 1.026, 5.538], [3.753, 3.687, 11.358], [3.9, 0.535, 13.48], [1.817, 13.584, 10.464], [5.39, 11.318, 11.591], [6.285, 5.536, 8.823], [4.887, 7.24, 12.305], [12.159, 1.577, 10.19], [13.005, 0.454, 4.08], [6.82, 9.459, 10.272]], "Te": [[1.317, 7.094, 10.243], [7.08, 8.988, 2.43], [10.302, 1.931, 12.046], [4.953, 5.731, 1.354], [3.3, 11.197, 9.834], [7.636, 5.054, 4.599], [2.223, 0.551, 7.191], [2.981, 4.341, 8.868], [9.069, 1.776, 3.878], [0.337, 10.59, 6.998], [10.927, 9.624, 9.353], [4.27, 7.327, 5.322], [8.926, 12.014, 3.044], [12.759, 4.342, 1.097], [4.937, 7.827, 9.346], [8.95, 5.992, 8.502], [4.707, 10.885, 6.018], [13.422, 5.963, 7.414], [7.402, 11.985, 9.253], [4.591, 10.185, 2.368], [8.653, 4.886, 0.642], [0.612, 2.701, 11.104], [11.737, 6.198, 5.223], [10.562, 7.735, 2.514], [4.639, 0.972, 10.922], [11.335, 2.596, 7.756], [5.515, 0.88, 4.785], [0.447, 9.325, 11.621], [12.812, 12.759, 10.109], [3.536, 4.66, 5.143], [3.948, 9.704, 13.379], [2.913, 2.571, 1.047], [7.731, 2.043, 8.184], [1.874, 12.786, 3.409], [6.439, 4.565, 11.32], [1.707, 12.806, 13.178], [7.039, 2.001, 0.649], [0.769, 8.713, 4.336], [8.304, 9.192, 5.979], [1.37, 7.461, 1.937], [11.931, 0.919, 1.601], [11.563, 5.966, 11.2], [0.138, 2.959, 4.409], [12.883, 10.758, 1.24], [5.881, 13.232, 1.033], [8.074, 8.238, 12.234], [2.409, 6.012, 12.598], [10.276, 12.603, 6.882], [9.703, 12.08, 12.619]]}}, "structure_relaxed_by_dft": {"cubic_cell_side_angstrom": 13.757, "positions_angstrom": {"Ge": [[7.509, 1.661, 10.742], [12.849, 13.173, 7.492], [12.037, 8.146, 12.558], [0.797, 1.173, 0.39], [10.314, 10.61, 4.963], [10.809, 12.23, 0.986], [4.649, 3.578, 7.62], [5.143, 12.376, 8.018], [8.985, 6.752, 5.914], [5.877, 3.211, 2.507], [5.406, 1.156, 7.296], [12.302, 10.09, 3.396], [2.011, 12.199, 6.133], [10.164, 4.605, 2.955], [0.41, 3.602, 6.834], [5.953, 6.803, 3.603], [10.645, 4.532, 12.919], [12.569, 7.155, 1.028], [10.097, 9.556, 11.871], [8.354, 8.541, 8.761], [3.027, 1.544, 4.284], [11.057, 1.12, 5.267], [3.978, 3.516, 11.75], [4.137, 0.328, 13.685], [1.868, 13.651, 10.56], [5.549, 11.218, 11.539], [6.216, 5.231, 8.817], [4.806, 6.88, 12.564], [12.412, 1.764, 10.247], [13.106, 1.006, 3.814], [6.626, 9.217, 10.4]], "Te": [[1.254, 6.98, 10.335], [7.112, 8.939, 2.627], [10.283, 2.097, 11.867], [4.664, 5.652, 1.698], [3.443, 11.202, 9.741], [7.629, 4.953, 4.488], [2.077, 0.707, 7.416], [2.776, 4.026, 9.344], [9.39, 1.881, 3.481], [0.161, 10.673, 7.075], [10.649, 9.598, 9.302], [4.442, 7.199, 5.751], [9.079, 11.781, 2.857], [12.528, 4.5, 0.992], [4.799, 7.384, 9.601], [8.791, 5.817, 8.39], [4.317, 10.976, 5.879], [13.345, 6.135, 7.448], [7.54, 11.841, 8.757], [4.623, 9.954, 2.013], [8.604, 5.036, 0.713], [0.738, 2.489, 11.861], [11.622, 6.91, 5.417], [10.625, 8.057, 2.546], [4.592, 0.907, 11.112], [11.664, 2.541, 7.451], [5.603, 0.745, 4.677], [0.301, 9.34, 11.417], [12.616, 12.902, 10.132], [3.631, 4.548, 5.394], [3.98, 9.526, 13.064], [3.384, 2.378, 1.472], [7.892, 1.864, 8.057], [1.523, 13.045, 3.594], [6.742, 4.269, 11.217], [1.923, 12.626, 13.378], [7.315, 1.96, 0.528], [0.683, 8.886, 4.257], [7.756, 9.108, 6.275], [1.254, 7.736, 1.758], [11.994, 0.987, 1.291], [11.428, 6.077, 11.029], [0.142, 3.45, 4.112], [12.896, 10.727, 0.882], [6.228, 13.156, 1.084], [8.007, 8.133, 12.401], [2.192, 6.002, 12.753], [10.173, 12.799, 6.565], [9.667, 12.101, 12.409]]}}, "run_times": ["a learned potential's quench at 0.5 K/ps in LAMMPS, 4 melts to a run, 4 runs (400 atoms): 4,100 to 7,292 s each on 4 vCPUs (AMD EPYC, Intel Xeon).", "a learned potential's quench of 6 small cells in LAMMPS (80 atoms): 194 s on 4 vCPUs (AMD EPYC).", "r²SCAN-D3 relaxation, 6 runs (79 to 80 atoms): 192 to 386 s each on 16 vCPUs (AMD EPYC).", "r²SCAN-D3 single point, 6 runs (79 to 80 atoms): 9 to 18 s each on 16 vCPUs (AMD EPYC, Intel Xeon).", "HSE06 single point, 6 runs (79 to 80 atoms): 26 to 116 s each on 16 vCPUs (AMD EPYC)."]}